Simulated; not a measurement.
{"material": "F-43m CdSe(110) on Fd-3m Lu₂Sn₂O₇(110)", "family": "junctions of semiconductors and insulators", "design": {"substrate": "Lu2Sn2O7", "film": "CdSe F-43m", "fit": 1}, "method": "One abrupt interface between two stoichiometric slabs in vacuum, at 0 K, with the film strained to the substrate. Indices are on the axes of each space group's standard setting. Each crystal was relaxed beforehand in r²SCAN+rVV10 in VASP. The learned potential PET-MAD ranked its faces and endings, and with D3 chose the arrangement, and but for magnetic metals and some other magnets set the film's thinning and inner displacements and each slab's far face, which DFT holds as they are. r²SCAN+rVV10 in our DFT code (PAW, 480 eV, dipole correction) relaxed up to 6 Å on each side of the interface, and the same atoms of each slab alone, for up to three pairs of endings. The values are those of the pair with the highest work of separation less the cost of its two cuts, which is the potential's less what the bare slabs gain in DFT. Band edges are those of the unstrained bulk crystals in HSE06, plus any spin–orbit shift from r²SCAN in VASP, lined up by the atoms' potentials in each slab's middle, and followed to the interface along any field there.", "check_against_measurements": {"summary": "The valence offsets were compared with published measurements on 103 pairs, whatever face was measured, and the conduction offsets on 40, many of them derived from measured gaps. They were 0.91 and 0.93 eV off (root mean square). Half of the valence offsets were within 0.38 eV, but 19 missed by over 1 eV, and the worst by 3.9 eV. Sorted afterwards, those with a face that is said to be made neutral by a partly filled plane, or with a warning of a field, did no better than predicting no change, and those with a gap of over 6 eV were about 1.2 eV off. The work and the dipole are unchecked. About a fifth of the library was added after this comparison: most of its magnets, ordered alloys and semimetals, every crystal of over 24 atoms, and those with Pr, Nd or a noble gas.", "properties": {"valence offset": {"bar": "missed, with a mean error in a change of 0.92 eV, against a bar of 0.35 and 1.76 for predicting no change", "least_change_taken_as_resolved": "0.95 eV"}, "conduction offset": {"bar": "missed, with a mean error in a change of 0.70 eV, against a bar of 0.35 and 1.42 for predicting no change", "least_change_taken_as_resolved": "0.95 eV"}}}, "known_limit": "Where our DFT code holds a lanthanide's 4f shell in the core, it uses pslibrary's PAW files with an added f projector. That projector was set by agreement with VASP, so a repeat in VASP isn't wholly independent. Our DFT code often warns that a k-mesh, which is shifted off Γ, lacks the crystal's symmetry. For 107 bulk crystals with that warning, the HSE06 gaps were within 0.1 eV of VASP's. Its effect on the slabs is untested.", "warnings": ["The 4f electrons of Lu are held in the core, as for a trivalent atom, by pslibrary's PAW files with an added f projector that was set by agreement with VASP.", "Nothing tests how far the two crystals would react in time, or whether this interface could be grown. Other faces, endings or oxygen contents can give very different values."], "caution": "Some of these results are doubtful; see the notes after them.", "substrate": {"formula": "Lu2Sn2O7", "space_group": "Fd-3m", "lattice_lengths_A": [10.24, 10.24, 10.24], "face": "(110)", "cells_in_the_ending": 1, "outer_planes_before_relaxing": "LuSnO₂, O₂ at 0.5 Å, Lu₂Sn₂O₆ at 2.0 Å (the cut goes through a plane of Lu₂Sn₂O₄, and leaves it partly filled, with LuSnO₂)", "on_the_relaxed_bare_face": "each element's outermost atom lies at a depth of 0.0 Å for O, 0.1 Å for Sn and 0.3 Å for Lu", "hse06_gap_eV": 4.45, "r2scan_rvv10_gap_without_spin_orbit_coupling_eV": 3.46, "spin_orbit_coupling_included": true, "bare_ionisation_energy_eV": 7.24, "bare_electron_affinity_eV": 2.79}, "film": {"formula": "CdSe", "space_group": "F-43m", "lattice_lengths_A": [6.111, 6.111, 6.111], "face": "(110)", "cells_in_the_ending": 1, "outer_planes_before_relaxing": "CdSe, CdSe at 2.2 Å", "on_the_relaxed_bare_face": "each element's outermost atom lies at a depth of 0.0 Å for Se and 0.8 Å for Cd", "note": "The lattice lengths are the unstrained crystal's, and the bare levels the strained film's.", "hse06_gap_eV": 1.39, "r2scan_rvv10_gap_without_spin_orbit_coupling_eV": 1.01, "spin_orbit_coupling_included": true, "bare_ionisation_energy_eV": 6.13, "bare_electron_affinity_eV": 4.74}, "fit": "3 cells of CdSe(110) on 1 of Lu₂Sn₂O₇(110), with [1-1-2] along [1-10], in 74.1 Å² and 176 atoms; the film is strained by −3.2% and −3.2% in the plane and +3.4% along its normal", "values": {"valence_offset_eV": 1.69, "conduction_offset_eV": -1.37, "work_of_separation_J_per_m2": 0.64, "shortest_distance_across_A": 2.25, "interface_dipole_eV": 0.58, "alignment": "straddling (type I), with the lower conduction edge in CdSe and the higher valence edge in CdSe"}, "standard_errors": {}, "definitions": {"valence_offset_eV": "The film's valence edge less the substrate's.", "conduction_offset_eV": "The film's conduction edge less the substrate's.", "work_of_separation_J_per_m2": "The energy to part the interface into two relaxed slabs, with the film still strained.", "shortest_distance_across_A": "The shortest distance between an atom of the substrate and one of the film.", "interface_dipole_eV": "How far joining raises the film's levels against the substrate's, from where a common vacuum level puts them."}, "search": ["the learned potential PET-MAD, with D3's dispersion, relaxed 32 placings, and has a work of separation of 0.60 J/m² for this one", "Lu₂Sn₂O₇ ends, before relaxing and in one cell of its face, in LuSnO₂, O₂ at 0.5 Å, Lu₂Sn₂O₆ at 2.0 Å (the cut goes through a plane of Lu₂Sn₂O₄, and leaves it partly filled, with LuSnO₂)", "CdSe ends, before relaxing and in one cell of its face, in CdSe, CdSe at 2.2 Å"], "other_endings": [], "bonding": "shortest distance across 2.25 Å (Cd–O, the film's atom first); contacts within 1.17 times their covalent radii and 0.7 Å of both atoms' shortest: Cd–O 4.0 per nm² at 2.25–2.29 Å, Se–Sn 2.7 per nm² at 2.49–2.82 Å", "structure": {"cell_A": [[7.241, 0.0, 0.0], [0.0, 10.24, 0.0], [0.0, 0.0, 56.0]], "symbols": "O O Lu Sn O O Lu Lu Sn Sn O O O O O O O O O O Lu Lu Sn Sn O O O O Lu Lu Sn Sn O O O O O O O O O O Lu Lu Sn Sn O O O O Lu Lu Sn Sn O O O O O O O O O O Lu Lu Sn Sn O O O O Lu Lu Sn Sn O O O O O O O O O O Lu Lu Sn Sn O O O O Lu Lu Sn Sn O O O O O O O O Lu Sn O O Cd Se Cd Se Cd Se Cd Se Cd Se Cd Se Cd Se Cd Se Cd Se Cd Se Cd Se Cd Se Cd Se Cd Se Cd Se Cd Se Cd Se Cd Se Cd Se Cd Se Cd Se Cd Se Cd Se Cd Se Cd Se Cd Se Cd Se Cd Se Cd Se Cd Se Cd Se Cd Se Cd Se", "substrate_atoms": 110, "positions_from_the_learned_potential_A": [[5.52, 7.59, 6.91], [1.72, 7.59, 6.91], [3.62, 8.93, 7.21], [7.24, 8.69, 7.1], [1.47, 10.15, 7.24], [5.76, 10.15, 7.24], [1.82, 6.45, 8.91], [5.42, 6.45, 8.91], [1.73, 1.21, 8.77], [5.51, 1.21, 8.77], [3.62, 7.94, 9.0], [7.24, 5.31, 8.97], [7.24, 2.2, 8.7], [3.62, 0.84, 8.25], [7.24, 8.06, 8.97], [3.62, 5.1, 8.76], [1.66, 0.01, 10.4], [2.06, 2.61, 10.22], [5.17, 2.61, 10.22], [5.58, 0.01, 10.4], [7.24, 3.9, 10.52], [3.62, 8.85, 10.91], [0.0, 9.01, 10.72], [3.62, 3.92, 10.45], [5.68, 7.73, 11.03], [5.18, 5.11, 10.96], [2.05, 5.11, 10.96], [1.56, 7.73, 11.03], [5.41, 1.36, 12.47], [1.83, 1.36, 12.47], [5.45, 6.37, 12.51], [1.79, 6.37, 12.51], [7.24, 2.58, 12.45], [3.62, 0.04, 12.55], [3.62, 7.31, 12.54], [7.24, 5.46, 12.53], [3.62, 2.96, 12.4], [0.0, 9.95, 12.49], [5.19, 5.12, 14.07], [5.67, 7.68, 14.07], [1.57, 7.68, 14.07], [2.05, 5.12, 14.07], [3.62, 8.96, 14.31], [0.0, 3.84, 14.31], [3.62, 3.84, 14.31], [0.0, 8.96, 14.31], [2.05, 2.56, 14.55], [1.57, 0.0, 14.55], [5.67, 10.24, 14.55], [5.19, 2.56, 14.55], [1.81, 6.4, 16.12], [5.43, 6.4, 16.12], [1.81, 1.28, 16.12], [5.43, 1.28, 16.12], [3.62, 7.68, 16.12], [0.0, 5.12, 16.12], [0.0, 2.22, 16.12], [3.62, 0.34, 16.12], [0.0, 8.02, 16.12], [3.62, 4.78, 16.12], [1.57, 0.0, 17.69], [2.05, 2.56, 17.69], [5.19, 2.56, 17.69], [5.67, 0.0, 17.69], [0.0, 3.84, 17.93], [3.62, 8.96, 17.93], [0.0, 8.96, 17.93], [3.62, 3.84, 17.93], [5.67, 7.68, 18.17], [5.19, 5.12, 18.17], [2.05, 5.12, 18.17], [1.57, 7.68, 18.17], [5.42, 1.33, 19.73], [1.82, 1.33, 19.78], [5.44, 6.38, 19.74], [1.79, 6.38, 19.72], [7.24, 2.57, 19.8], [3.62, 0.04, 19.69], [3.62, 7.33, 19.73], [7.23, 5.47, 19.73], [3.63, 2.95, 19.84], [0.01, 9.92, 19.76], [5.16, 5.11, 21.3], [5.7, 7.7, 21.26], [1.55, 7.71, 21.22], [2.05, 5.09, 21.25], [3.62, 8.92, 21.39], [7.24, 3.84, 21.72], [3.61, 3.89, 21.77], [0.02, 9.0, 21.56], [2.09, 2.59, 22.05], [1.62, 0.03, 21.87], [5.62, 10.23, 21.8], [5.17, 2.6, 22.03], [1.79, 6.42, 23.16], [5.39, 6.4, 23.3], [1.8, 1.24, 23.56], [5.53, 1.18, 23.41], [3.58, 7.82, 23.18], [7.22, 5.27, 23.26], [0.01, 2.16, 23.5], [3.68, 0.48, 23.68], [0.01, 8.04, 23.35], [3.56, 5.04, 23.5], [1.56, 9.91, 24.85], [5.95, 0.16, 25.1], [3.5, 8.83, 24.98], [0.03, 8.62, 25.24], [5.39, 7.7, 25.2], [1.85, 7.22, 25.31], [5.09, 7.64, 48.32], [0.1, 8.62, 49.09], [1.07, 7.92, 46.78], [1.15, 5.31, 46.56], [4.74, 7.89, 44.35], [7.23, 8.69, 44.45], [1.08, 7.92, 42.18], [1.15, 5.31, 42.18], [4.7, 7.92, 39.94], [7.19, 8.72, 39.94], [1.08, 7.92, 37.71], [1.15, 5.31, 37.71], [4.7, 7.92, 35.47], [7.19, 8.72, 35.47], [1.08, 7.92, 33.24], [1.15, 5.31, 33.24], [4.65, 8.12, 30.92], [7.18, 8.71, 31.1], [1.43, 7.59, 29.23], [1.27, 5.09, 28.75], [5.24, 7.16, 27.41], [7.12, 9.03, 27.71], [0.27, 0.82, 48.32], [2.51, 1.79, 49.09], [3.49, 1.1, 46.78], [3.57, 8.72, 46.56], [7.16, 1.07, 44.35], [2.41, 1.86, 44.45], [3.49, 1.09, 42.18], [3.57, 8.72, 42.18], [7.11, 1.09, 39.94], [2.36, 1.9, 39.94], [3.49, 1.09, 37.71], [3.57, 8.72, 37.71], [7.11, 1.09, 35.47], [2.36, 1.9, 35.47], [3.49, 1.09, 33.24], [3.57, 8.72, 33.24], [7.11, 1.09, 30.99], [2.38, 1.78, 30.87], [3.19, 1.43, 28.29], [3.58, 8.87, 28.59], [6.96, 1.45, 26.65], [2.03, 2.53, 26.11], [2.68, 4.23, 48.32], [4.92, 5.21, 49.09], [5.9, 4.51, 46.78], [5.98, 1.89, 46.56], [2.33, 4.48, 44.35], [4.82, 5.28, 44.45], [5.91, 4.51, 42.18], [5.98, 1.9, 42.18], [2.29, 4.51, 39.94], [4.77, 5.31, 39.94], [5.91, 4.51, 37.71], [5.98, 1.9, 37.71], [2.29, 4.51, 35.47], [4.77, 5.31, 35.47], [5.91, 4.51, 33.24], [5.98, 1.9, 33.24], [2.35, 4.38, 31.06], [4.74, 5.47, 31.07], [5.94, 4.49, 28.98], [5.72, 1.9, 28.9], [2.45, 5.28, 26.26], [5.03, 4.77, 26.53]], "relaxed_positions_A": [[5.52, 7.59, 6.91], [1.72, 7.59, 6.91], [3.62, 8.93, 7.21], [7.24, 8.69, 7.1], [1.47, 10.15, 7.24], [5.76, 10.15, 7.24], [1.82, 6.45, 8.91], [5.42, 6.45, 8.91], [1.73, 1.21, 8.77], [5.51, 1.21, 8.77], [3.62, 7.94, 9.0], [7.24, 5.31, 8.97], [7.24, 2.2, 8.7], [3.62, 0.84, 8.25], [7.24, 8.06, 8.97], [3.62, 5.1, 8.76], [1.66, 0.01, 10.4], [2.06, 2.61, 10.22], [5.17, 2.61, 10.22], [5.58, 0.01, 10.4], [7.24, 3.9, 10.52], [3.62, 8.85, 10.91], [0.0, 9.01, 10.72], [3.62, 3.92, 10.45], [5.68, 7.73, 11.03], [5.18, 5.11, 10.96], [2.05, 5.11, 10.96], [1.56, 7.73, 11.03], [5.41, 1.36, 12.47], [1.83, 1.36, 12.47], [5.45, 6.37, 12.51], [1.79, 6.37, 12.51], [7.24, 2.58, 12.45], [3.62, 0.04, 12.55], [3.62, 7.31, 12.54], [7.24, 5.46, 12.53], [3.62, 2.96, 12.4], [0.0, 9.95, 12.49], [5.19, 5.12, 14.07], [5.67, 7.68, 14.07], [1.57, 7.68, 14.07], [2.05, 5.12, 14.07], [3.62, 8.96, 14.31], [0.0, 3.84, 14.31], [3.62, 3.84, 14.31], [0.0, 8.96, 14.31], [2.05, 2.56, 14.55], [1.57, 0.0, 14.55], [5.67, 10.24, 14.55], [5.19, 2.56, 14.55], [1.81, 6.4, 16.12], [5.43, 6.4, 16.12], [1.81, 1.28, 16.12], [5.43, 1.28, 16.12], [3.62, 7.68, 16.12], [0.0, 5.12, 16.12], [0.0, 2.22, 16.12], [3.62, 0.34, 16.12], [0.0, 8.02, 16.12], [3.62, 4.78, 16.12], [1.57, 0.0, 17.69], [2.05, 2.56, 17.69], [5.19, 2.56, 17.69], [5.67, 0.0, 17.69], [0.0, 3.84, 17.93], [3.62, 8.96, 17.93], [0.0, 8.96, 17.93], [3.62, 3.84, 17.93], [5.67, 7.68, 18.17], [5.19, 5.12, 18.17], [2.05, 5.12, 18.17], [1.57, 7.68, 18.17], [5.43, 1.31, 19.66], [1.83, 1.35, 19.77], [5.43, 6.39, 19.73], [1.79, 6.38, 19.71], [7.23, 2.57, 19.78], [3.62, 0.06, 19.66], [3.61, 7.35, 19.72], [7.22, 5.46, 19.7], [3.64, 2.93, 19.83], [0.0, 9.96, 19.73], [5.12, 5.14, 21.3], [5.69, 7.74, 21.24], [1.53, 7.74, 21.19], [2.04, 5.1, 21.25], [3.62, 8.94, 21.36], [7.22, 3.81, 21.73], [3.59, 3.91, 21.76], [0.01, 9.03, 21.52], [2.07, 2.6, 22.0], [1.64, 0.04, 21.8], [5.62, 10.28, 21.74], [5.17, 2.68, 22.1], [1.75, 6.46, 23.09], [5.38, 6.43, 23.22], [1.82, 1.22, 23.5], [5.51, 1.18, 23.38], [3.56, 7.8, 23.09], [7.2, 5.3, 23.17], [0.03, 2.13, 23.41], [3.69, 0.4, 23.6], [-0.02, 8.03, 23.29], [3.5, 5.07, 23.51], [1.55, 9.88, 24.76], [5.99, 0.2, 25.07], [3.44, 8.77, 24.9], [-0.01, 8.64, 25.18], [5.34, 7.7, 25.12], [1.89, 7.2, 25.2], [5.19, 7.61, 48.24], [0.19, 8.58, 49.01], [1.17, 7.89, 46.69], [1.25, 5.27, 46.47], [4.84, 7.86, 44.27], [7.33, 8.66, 44.37], [1.17, 7.88, 42.09], [1.25, 5.27, 42.09], [4.79, 7.88, 39.86], [7.28, 8.68, 39.86], [1.17, 7.88, 37.62], [1.25, 5.27, 37.62], [4.79, 7.88, 35.39], [7.28, 8.68, 35.39], [1.17, 7.88, 33.15], [1.25, 5.27, 33.15], [4.72, 8.07, 30.82], [7.26, 8.65, 31.02], [1.47, 7.51, 29.11], [1.45, 5.03, 28.57], [5.25, 7.1, 27.3], [7.14, 8.99, 27.65], [0.36, 0.78, 48.24], [2.6, 1.76, 49.01], [3.58, 1.06, 46.69], [3.66, 8.68, 46.47], [7.25, 1.03, 44.27], [2.5, 1.83, 44.37], [3.59, 1.06, 42.09], [3.66, 8.68, 42.09], [7.21, 1.06, 39.86], [2.45, 1.86, 39.86], [3.59, 1.06, 37.62], [3.66, 8.68, 37.62], [7.21, 1.06, 35.39], [2.45, 1.86, 35.39], [3.59, 1.06, 33.15], [3.66, 8.68, 33.15], [7.21, 1.02, 30.93], [2.47, 1.75, 30.8], [3.3, 1.37, 28.24], [3.62, 8.83, 28.49], [7.04, 1.46, 26.6], [2.15, 2.45, 26.02], [2.77, 4.19, 48.24], [5.02, 5.17, 49.01], [6.0, 4.47, 46.69], [6.07, 1.86, 46.47], [2.42, 4.44, 44.27], [4.91, 5.24, 44.37], [6.0, 4.47, 42.09], [6.07, 1.86, 42.09], [2.38, 4.47, 39.86], [4.87, 5.27, 39.86], [6.0, 4.47, 37.62], [6.07, 1.86, 37.62], [2.38, 4.47, 35.39], [4.87, 5.27, 35.39], [6.0, 4.47, 33.15], [6.07, 1.86, 33.15], [2.41, 4.38, 30.94], [4.84, 5.42, 30.97], [6.11, 4.49, 28.89], [5.83, 1.9, 28.86], [2.69, 5.17, 25.9], [5.25, 4.71, 26.4]], "largest_force_eV_per_A": 0.016}, "notes_on_the_results": {"warnings": ["Lu₂Sn₂O₇'s bare levels, and so the dipole, are those of its partly filled plane, and may be far from a real surface's. So may the line-up, where the crystals hardly bond.", "The joined cell has rearranged, moving an atom of Cd in CdSe by 1.2 Å, and another search could end elsewhere."]}, "run_times": ["structure search with the learned potential PET-MAD and D3 (176 atoms): 575 s on 16 vCPUs (AMD EPYC).", "r²SCAN+rVV10 potentials and edges of a bulk crystal in our DFT code (22 atoms): 13 s on 16 vCPUs (Intel Xeon).", "HSE06 band edges of a bulk crystal in our DFT code (22 atoms): 126 s on 60 vCPUs (AMD EPYC).", "r²SCAN+rVV10 potentials and edges of a bulk crystal in our DFT code (2 atoms): 6 s on 16 vCPUs (Intel Xeon).", "HSE06 band edges of a bulk crystal in our DFT code (2 atoms): 11 s on 16 vCPUs (Intel Xeon).", "r²SCAN+rVV10 relaxation of a slab in our DFT code, 3 runs (110 to 176 atoms): 331 to 3,679 s each on 16 vCPUs (AMD EPYC, Intel Xeon).", "r²SCAN+rVV10 single point of a slab in our DFT code, 2 runs (110 to 176 atoms): 126 to 4,168 s each on 16 vCPUs (AMD EPYC, Intel Xeon).", "r²SCAN+rVV10 relaxation of a slab in our DFT code (66 atoms): 54 s on 16 vCPUs (Intel Xeon).", "r²SCAN+rVV10 single point of a slab in our DFT code (66 atoms): 95 s on 16 vCPUs (Intel Xeon)."]}